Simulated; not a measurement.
{"series": "Single impacts of an atom at 25 eV on a monolayer of WSe₂, along the normal, aimed at point 1 of an evenly scattered sequence", "what_changes": "the projectile", "about": "These values are gathered from the members' own records, and the series may have further members that aren't given here. A pair of members is compared in the methods that have both. The methods disagree on it if two put it in opposite orders, each by more than any stated margin, and it's otherwise too close to tell if one is within that margin. Signs are counted likewise. A percentage is null where the mean size is within the margin. Agreement between methods doesn't show that they're right.", "quantities": [{"quantity": "the share of its energy that the projectile takes away, in %", "methods_and_checks": ["Each value is from one trajectory of a neutral atom into a slab at rest, by Born–Oppenheimer dynamics in VASP in the functional that is named. It hasn't been checked against measurements. The periodic cells are small, which can change what leaves and the damage. Such cells were tested against much larger ones with Ar, on a learned potential. Where either cell lost an atom off its top, both lost as many in about 70%. The counts of broken bonds differed by 28% of their mean. Bonds are judged by distance."], "members": [{"member": "H", "note": "In r²SCAN: The H is reflected, and keeps 23.28 eV (93.1% of its energy). Nothing else leaves within 80 fs. No bond is left broken or new. Its own record lists a doubt.", "r²SCAN": 93.1}, {"member": "Ar", "note": "In r²SCAN: The Ar is reflected, and keeps 6.98 eV (27.9% of its energy). Nothing else leaves within 373 fs. No bond is left broken or new.", "r²SCAN": 27.9}, {"member": "Kr", "note": "In r²SCAN: The Kr is reflected, and keeps 2.72 eV (10.9% of its energy). Nothing else leaves within 509 fs. No bond is left broken or new. Its own record lists a doubt.", "r²SCAN": 10.9}, {"member": "Xe", "note": "In r²SCAN: The Xe is reflected, and keeps 1.96 eV (7.8% of its energy). Nothing else leaves within 563 fs. Once relaxed, atoms of the slab that have moved by over 1 Å: 2 Se (the deepest began 3.3 Å beneath the host's top). The furthest move is 2.28 Å. Bonds between its remaining atoms that are broken: 2 W–Se. New ones: 1 Se–Se (2.41 Å). Its own record lists a doubt.", "r²SCAN": 7.8}]}, {"quantity": "the projectile's greatest depth beneath the host's highest atom, in Å", "methods_and_checks": ["Each value is from one trajectory of a neutral atom into a slab at rest, by Born–Oppenheimer dynamics in VASP in the functional that is named. It hasn't been checked against measurements."], "members": [{"member": "H", "note": "Its own record lists a doubt.", "r²SCAN": -0.21}, {"member": "Ar", "r²SCAN": -1.21}, {"member": "Kr", "note": "Its own record lists a doubt.", "r²SCAN": -1.13}, {"member": "Xe", "note": "Its own record lists a doubt.", "r²SCAN": -1.02}]}, {"quantity": "the greatest kinetic energy of any of the slab's atoms, in eV", "methods_and_checks": ["Each value is from one trajectory of a neutral atom into a slab at rest, by Born–Oppenheimer dynamics in VASP in the functional that is named. It hasn't been checked against measurements."], "members": [{"member": "H", "note": "Its own record lists a doubt.", "r²SCAN": 1.12}, {"member": "Ar", "r²SCAN": 11.7}, {"member": "Kr", "note": "Its own record lists a doubt.", "r²SCAN": 10.92}, {"member": "Xe", "note": "Its own record lists a doubt.", "r²SCAN": 8.71}]}, {"quantity": "the potential energy at the step with the greatest force on the projectile, in eV", "methods_and_checks": ["Single points in VASP on structures from one r²SCAN trajectory for each member, counted from the slab at rest and the projectile far away. All the methods share those structures, and what an impact leaves is partly chance, so their agreement doesn't make a jump between members a trend. No such energy has been checked against a measurement."], "members": [{"member": "H", "note": "Its own record lists a doubt.", "r²SCAN": 23.42, "r²SCAN+rVV10": 23.4, "PBEsol": 23.52, "RPBE": 23.92, "HSE06": 23.59}, {"member": "Ar", "r²SCAN": 15.85, "r²SCAN+rVV10": 15.68, "PBEsol": 15.14, "RPBE": 16.31}, {"member": "Kr", "note": "Its own record lists a doubt.", "r²SCAN": 12.83, "r²SCAN+rVV10": 12.63, "PBEsol": 12.11, "RPBE": 13.34, "HSE06": 12.86}, {"member": "Xe", "note": "Its own record lists a doubt.", "r²SCAN": 11.11, "r²SCAN+rVV10": 10.85, "PBEsol": 10.3, "RPBE": 11.62}], "agreement": {"margin": 0.2, "all methods": {"on_each_member's_sign": {"agree": 4, "disagree": 0}, "on_each_pair's_order": {"agree": 6, "disagree": 0}}, "r²SCAN+rVV10 against r²SCAN": {"on_each_member's_sign": {"agree": 4, "disagree": 0}, "on_each_pair's_order": {"agree": 6, "disagree": 0}, "mean_difference": -0.163, "mean_absolute_difference_as_percent_of_the_mean_size": 1.0, "mean_absolute_difference_in_changes_between_members_as_percent_of_their_mean_size": 1.9}, "PBEsol against r²SCAN": {"on_each_member's_sign": {"agree": 4, "disagree": 0}, "on_each_pair's_order": {"agree": 6, "disagree": 0}, "mean_difference": -0.535, "mean_absolute_difference_as_percent_of_the_mean_size": 3.7, "mean_absolute_difference_in_changes_between_members_as_percent_of_their_mean_size": 6.9}, "RPBE against r²SCAN": {"on_each_member's_sign": {"agree": 4, "disagree": 0}, "on_each_pair's_order": {"agree": 6, "disagree": 0}, "mean_difference": 0.495, "mean_absolute_difference_as_percent_of_the_mean_size": 3.1, "mean_absolute_difference_in_changes_between_members_as_percent_of_their_mean_size": 0.4}, "HSE06 against r²SCAN": {"on_each_member's_sign": {"agree": 2, "disagree": 0}, "on_each_pair's_order": {"agree": 1, "disagree": 0}, "mean_difference": 0.1, "mean_absolute_difference_as_percent_of_the_mean_size": 0.6, "mean_absolute_difference_in_changes_between_members_as_percent_of_their_mean_size": 1.3}}}]}